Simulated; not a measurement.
{"title": "Ordered monolayers of R–COOH (R = octyl) on bare Cu(110)", "method": "Plane-wave PAW DFT in VASP 6.6.1, at 0 K with no vibrations. rev-vdW-DF2 relaxed the structures, and r²SCAN+rVV10, optB88-vdW and BEEF-vdW are single points on those. The three vdW-DFs use VASP's recommended PAW datasets at 500 eV, and r²SCAN+rVV10 harder ones at 600 eV. The single points have real-space projectors, a dipole correction and on a metal a finer mesh of k-points than the relaxations. Smearing is Gaussian, of 0.15 eV on a metal and otherwise 0.03, and energies are extrapolated to none. At each density, rigid molecules with extended chains were packed from random starts, the learned potential PET-MAD-S with D3 relaxed and varied the best of those, and DFT relaxed the lowest few. The free molecule is the lowest of up to four conformers, with its chain extended.", "known_errors": "This kind of calculation missed our marks against measured monolayers, each of which was compared at its measured density, or else at the one with the lowest energy per molecule. For 33 layers the change of work function was off by 0.5 to 0.6 eV (69 to 87%, by the functional), mostly too negative, which is about as poor as guessing one value. Only 8 of those were measured from a clean face, and there rev-vdW-DF2 was off by 0.4 eV (56%). The tilts of 22 were off by 23° (109%), mostly too large. The thicknesses of 13 were off by 18%, and the densities of 18 by 19%, both mostly too small. The energies are unchecked. A second, harder search of 55 random layers found a packing over 0.1 eV lower for 3 of them, by up to 0.3 eV (16%). It moved their changes of work function, which depend strongly on the packing, by about 0.14 eV (12%) on average, and by up to 1.6 eV. Finer k-points moved 16 layers' energies by at most 0.02 eV (0.3% on average). The layer is a perfect crystal with at most three molecules in its cell, on a flat face. So small a cell can space the heads unevenly, which overstates a layer's crowding. A real layer has disordered chains, domains and pinholes, and may rebuild the face, as thiolates do on Cu, Ag and Au by binding adatoms. The search started from the stated form of the head, with acidic protons free to move, so another form may be lower. No barrier to forming the layer, or to its falling apart, was calculated. The energies leave out the entropy that a gas loses on binding, and any solvent, so they don't by themselves say which density forms. ", "face": {"name": "bare Cu(110)", "made": "The slab was cut from the bulk crystal, with 6 atomic layers. The lowest 2 are held at the bulk's places. It keeps the lattice constants of r²SCAN+rVV10, and was relaxed again in each layer's own cell.", "known_error": "This slab is thin: in single points with six more planes, two layers bound about 0.05 eV (2 to 5%) more weakly, and their changes of work function were up to 0.1 eV more negative, which is a third of the smaller."}, "molecule": {"formula": "C₉H₁₈O₂", "smiles": "OC(=O)CCCCCCCC", "R": "octyl"}, "equation": "R–COOH → RCOO* + ½ H₂", "notation": "* marks what is on the face, and a negative energy is downhill from the clean face and the gas. A tilt is from the face's normal, and the thickness runs from the clean face's highest atom to each molecule's highest, both other than H, and is averaged over the cell's molecules. The change of work function is that of the vacuum level over the face, against that under the slab.", "layers": [{"molecules_per_nm²": 5.58, "area_per_molecule_Å²": 17.9, "molecules_in_the_cell": 1, "k_points": "10×10", "energy_of_the_equation_per_molecule_eV": {"rev-vdW-DF2": -1.7, "r²SCAN+rVV10": -2.0, "optB88-vdW": -2.09, "BEEF-vdW": -1.19}, "energy_per_area_in_rev-vdW-DF2_eV_per_nm²": -9.5, "change_of_work_function_eV": {"rev-vdW-DF2": -0.12, "r²SCAN+rVV10": -0.05, "optB88-vdW": -0.08, "BEEF-vdW": 0.1}, "work_function_of_the_clean_slab_eV": {"rev-vdW-DF2": 4.74, "r²SCAN+rVV10": 4.55, "optB88-vdW": 4.75, "BEEF-vdW": 4.64}, "tilt_of_each_tail_degrees": [24], "thickness_Å": 11.8, "gauche_bonds_within_the_cell's_tails": 0, "each_molecule's_bonds_to_the_face_Å": ["O–Cu 1.93, O–Cu 1.94"], "packings_relaxed_with_the_potential": 65, "DFT's_other_packings_above_it_eV_per_molecule": [0.0, 0.0]}, {"molecules_per_nm²": 4.46, "area_per_molecule_Å²": 22.4, "molecules_in_the_cell": 2, "k_points": "4×10", "energy_of_the_equation_per_molecule_eV": {"rev-vdW-DF2": -1.75, "r²SCAN+rVV10": -2.02, "optB88-vdW": -2.1, "BEEF-vdW": -1.5}, "energy_per_area_in_rev-vdW-DF2_eV_per_nm²": -7.8, "change_of_work_function_eV": {"rev-vdW-DF2": -0.34, "r²SCAN+rVV10": -0.3, "optB88-vdW": -0.3, "BEEF-vdW": -0.13}, "work_function_of_the_clean_slab_eV": {"rev-vdW-DF2": 4.72, "r²SCAN+rVV10": 4.55, "optB88-vdW": 4.74, "BEEF-vdW": 4.65}, "tilt_of_each_tail_degrees": [34, 35], "thickness_Å": 11.1, "gauche_bonds_within_the_cell's_tails": 0, "each_molecule's_bonds_to_the_face_Å": ["O–Cu 1.94, O–Cu 1.95", "O–Cu 1.93, O–Cu 1.94"], "packings_relaxed_with_the_potential": 80, "DFT's_other_packings_above_it_eV_per_molecule": [0.01, 0.03]}, {"molecules_per_nm²": 3.72, "area_per_molecule_Å²": 26.9, "molecules_in_the_cell": 1, "k_points": "7×9", "energy_of_the_equation_per_molecule_eV": {"rev-vdW-DF2": -1.73, "r²SCAN+rVV10": -2.01, "optB88-vdW": -2.08, "BEEF-vdW": -1.47}, "energy_per_area_in_rev-vdW-DF2_eV_per_nm²": -6.4, "change_of_work_function_eV": {"rev-vdW-DF2": -0.31, "r²SCAN+rVV10": -0.27, "optB88-vdW": -0.25, "BEEF-vdW": -0.13}, "work_function_of_the_clean_slab_eV": {"rev-vdW-DF2": 4.73, "r²SCAN+rVV10": 4.55, "optB88-vdW": 4.75, "BEEF-vdW": 4.66}, "tilt_of_each_tail_degrees": [49], "thickness_Å": 9.4, "gauche_bonds_within_the_cell's_tails": 0, "each_molecule's_bonds_to_the_face_Å": ["O–Cu 1.94, O–Cu 1.95"], "packings_relaxed_with_the_potential": 76, "DFT's_other_packings_above_it_eV_per_molecule": [0.08, 0.12]}], "between_the_densities": {"molecules_per_nm²_with_the_lowest_energy_per_molecule": {"rev-vdW-DF2": 4.46, "r²SCAN+rVV10": 4.46, "optB88-vdW": 4.46, "BEEF-vdW": 4.46}, "one_density_is_within_0.05_eV_of_the_lowest_in_every_method": true, "energy_of_each_added_molecule_eV": {"from 3.72 to 4.46 per nm²": {"rev-vdW-DF2": -1.8, "r²SCAN+rVV10": -2.0, "optB88-vdW": -2.2, "BEEF-vdW": -1.6}, "from 4.46 to 5.58 per nm²": {"rev-vdW-DF2": -1.5, "r²SCAN+rVV10": -2.0, "optB88-vdW": -2.0, "BEEF-vdW": 0.0}}, "note": "An added molecule's energy is a small difference between two layers, which magnifies their errors several times."}, "structure_of_one_layer": {"molecules_per_nm²": 4.46, "cell_Å": [[-7.552, 7.121, 0.0], [-2.518, -3.56, 0.0], [0.0, 0.0, 36.0]], "atoms_Å": ["Cu -6.29 5.34 1.00 held", "Cu -7.55 3.56 2.26 held", "Cu -6.30 5.34 3.54", "Cu -7.56 3.57 4.86", "Cu -6.30 5.36 6.12", "Cu -2.57 -0.00 7.37", "Cu -3.78 1.78 1.00 held", "Cu -5.04 0.00 2.26 held", "Cu -3.78 1.78 3.53", "Cu -5.04 -0.00 4.79", "Cu -3.78 1.78 6.09", "Cu -7.54 3.57 7.39", "Cu -6.29 1.78 1.00 held", "Cu -5.04 3.56 2.26 held", "Cu -6.30 1.79 3.54", "Cu -5.04 3.57 4.84", "Cu -6.30 1.80 6.09", "Cu -0.02 -0.01 7.38", "Cu -3.78 -1.78 1.00 held", "Cu -2.52 0.00 2.26 held", "Cu -3.77 -1.79 3.54", "Cu -2.52 -0.01 4.85", "Cu -3.78 -1.79 6.11", "Cu -5.00 3.56 7.33", "Cu -1.26 -1.78 1.00 held", "Cu 0.00 0.00 2.26 held", "Cu -1.26 -1.78 3.55", "Cu -0.00 -0.01 4.86", "Cu -1.27 -1.79 6.13", "Cu -5.04 0.00 7.25", "O -0.25 0.21 9.29", "C -1.38 0.31 9.87", "O -2.52 0.18 9.31", "C -1.38 0.66 11.35", "C -0.03 0.50 12.04", "C -0.05 0.91 13.51", "C 1.30 0.72 14.20", "C 1.32 1.12 15.68", "C 2.68 0.91 16.34", "C 2.70 1.29 17.83", "C 4.06 1.03 18.48", "H -1.73 1.71 11.42", "H -2.16 0.05 11.84", "H 0.30 -0.55 11.95", "H 0.73 1.09 11.49", "H -0.82 0.32 14.05", "H -0.36 1.97 13.60", "H 2.07 1.31 13.66", "H 1.62 -0.34 14.11", "H 1.02 2.18 15.78", "H 0.55 0.54 16.22", "H 2.98 -0.15 16.23", "H 3.44 1.50 15.81", "H 2.43 2.35 17.94", "H 1.92 0.71 18.36", "H 4.86 1.61 17.98", "H 4.34 -0.04 18.41", "H 4.06 1.31 19.54", "O -7.30 3.52 9.31", "C -6.15 3.55 9.87", "O -5.03 3.57 9.26", "C -6.12 3.59 11.38", "C -4.77 3.29 12.01", "C -4.77 3.51 13.53", "C -3.41 3.26 14.17", "C -3.38 3.61 15.66", "C -2.01 3.38 16.32", "C -1.97 3.77 17.79", "C -0.60 3.53 18.43", "H -6.45 4.61 11.66", "H -6.91 2.91 11.76", "H -4.47 2.25 11.78", "H -4.00 3.93 11.55", "H -5.53 2.86 14.00", "H -5.09 4.55 13.74", "H -2.64 3.86 13.64", "H -3.12 2.20 14.03", "H -3.67 4.67 15.79", "H -4.14 3.01 16.19", "H -1.73 2.32 16.21", "H -1.24 3.96 15.77", "H -2.25 4.84 17.90", "H -2.75 3.20 18.34", "H 0.18 4.10 17.91", "H -0.33 2.46 18.38", "H -0.59 3.83 19.49"]}, "run_times": ["rev-vdW-DF2 relaxation of a molecule in VASP, with the learned potential PET-MAD-S choosing the steps, 2 runs (29 atoms): 282 to 550 s each on 32 vCPUs (AMD EPYC, Intel Xeon).", "single points of a molecule in VASP, in rev-vdW-DF2, optB88-vdW, BEEF-vdW (29 atoms): 417 s on 32 vCPUs (AMD EPYC).", "single points of a molecule in VASP, in r²SCAN+rVV10 (29 atoms): 352 s on 32 vCPUs (AMD EPYC).", "rev-vdW-DF2 relaxation of a molecule in VASP, with the learned potential PET-MAD-S choosing the steps (2 atoms): 160 s on 8 vCPUs (AMD EPYC).", "single points of a molecule in VASP, in rev-vdW-DF2, optB88-vdW, BEEF-vdW (2 atoms): 206 s on 8 vCPUs (AMD EPYC).", "single points of a molecule in VASP, in r²SCAN+rVV10 (2 atoms): 183 s on 8 vCPUs (AMD EPYC).", "search over packings with the learned potential PET-MAD-S and D3, 2 runs (40 to 46 atoms): 219 to 236 s each on 16 vCPUs (AMD EPYC, Intel Xeon).", "rev-vdW-DF2 relaxation in VASP, with the learned potential PET-MAD-S choosing the steps, 13 runs (12 to 46 atoms): 381 to 1,838 s each on 16 vCPUs (AMD EPYC, Intel Xeon).", "single points in VASP, in rev-vdW-DF2, optB88-vdW, BEEF-vdW, 6 runs (12 to 46 atoms): 1,070 to 2,536 s each on 16 vCPUs (AMD EPYC, Intel Xeon).", "single points in VASP, in r²SCAN+rVV10, 6 runs (12 to 86 atoms): 671 to 2,881 s each on 32 vCPUs (AMD EPYC, Intel Xeon).", "single points in VASP, in rev-vdW-DF2, with spin, 2 runs (40 to 46 atoms): 571 to 765 s each on 16 vCPUs (AMD EPYC).", "search over packings with the learned potential PET-MAD-S and D3 (86 atoms): 518 s on 32 vCPUs (AMD EPYC).", "rev-vdW-DF2 relaxation in VASP, with the learned potential PET-MAD-S choosing the steps, 3 runs (86 atoms): 1,180 to 1,994 s each on 32 vCPUs (AMD EPYC, Intel Xeon).", "single points in VASP, in rev-vdW-DF2, optB88-vdW, BEEF-vdW, 2 runs (86 atoms): 1,710 to 3,587 s each on 32 vCPUs (AMD EPYC, Intel Xeon).", "single points in VASP, in rev-vdW-DF2, with spin (86 atoms): 933 s on 32 vCPUs (AMD EPYC)."]}